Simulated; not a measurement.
{"material": "Fm-3m GdSb(100) on I4/mmm OsAl₂(001)", "family": "metals on semiconductors and insulators", "design": {"substrate": "OsAl2", "film": "GdSb", "fit": 1}, "method": "One abrupt interface between two stoichiometric slabs in vacuum, at 0 K, with the film strained to the substrate. Indices are on the axes of each space group's standard setting. Each crystal was relaxed beforehand in r²SCAN+rVV10 in VASP. The learned potential PET-MAD ranked its faces and endings, and with D3 chose the arrangement, and but for magnetic metals and some other magnets set the film's thinning and inner displacements and each slab's far face, which DFT holds as they are. r²SCAN+rVV10 in our DFT code (PAW, 480 eV, dipole correction) relaxed up to 6 Å on each side of the interface, and the same atoms of each slab alone, for up to three pairs of endings. The values are those of the pair with the highest work of separation less the cost of its two cuts, which is the potential's less what the bare slabs gain in DFT. Band edges are those of the unstrained bulk crystals in HSE06, plus any spin–orbit shift from r²SCAN in VASP, lined up by the atoms' potentials in each slab's middle, and followed to the interface along any field there.", "check_against_measurements": {"summary": "The barriers were compared with published measurements on 249 pairs, whatever face was measured and with a pair's two barriers related by its measured gap, and were 0.45 eV off for electrons and 0.53 for holes (root mean square), with the largest misses on wide gaps. Their differences between two substrates under one metal beat predicting none, though for electrons only narrowly without the gaps of over 5 eV, but those between two metals on one substrate didn't: they were 0.44 eV off against 0.38, though 70% of those measured at 0.2 eV or more had the right sign. The works were compared with those of 62 pairs, mostly from liquid drops on ceramics or glass and then raised by 28% (the median by which the solid metals' calculated surface energies exceed their liquids' measured surface tensions), and were 0.76 J/m² too high on average, most of all on nitrides, SiC and diamond, and their differences were worse than predicting none (1.04 against 0.54 J/m²). The dipole is unchecked. Where two metals' barriers were calculated to differ by 0.65 eV or more, the measured difference was typically a third of that, so a ranking of metals is the calculation's, and may not hold in real contacts. The 25 electron barriers that were calculated at 0.6 eV or less, with 1.5 eV or more for holes, were 0.5 eV too low on average. About a fifth of the library was added after this comparison: most of its magnets, ordered alloys and semimetals, every crystal of over 24 atoms, and those with Pr, Nd or a noble gas. Eleven electron barriers with those metals, seven of them Cr's, were then 0.77 eV off, or 0.43 without Cr on BN, which was 2.2 eV too low. Three more were stopped unfinished.", "properties": {"electron barrier": {"bar": "missed, with an error in a change of substrate of 0.63 eV, against a bar of 0.40 and 1.31 for predicting no change", "least_change_taken_as_resolved": "0.65 eV"}, "hole barrier": {"bar": "missed, with an error in a change of substrate of 0.80 eV, against a bar of 0.40 and 1.71 for predicting no change", "least_change_taken_as_resolved": "0.8 eV"}}, "failed": {"a barrier's change between two metals on one substrate": "an error of 0.44 eV, against a bar of 0.40 and 0.38 for predicting no change", "work of separation": "an error in a change of 1.04 J/m², against a bar of 0.45 and 0.54 for predicting no change"}}, "known_limit": "Against measurements of liquid metals on crystals with a gap, this method's works of separation did worse than predicting no change. They are those of ideal, clean faces, and can be many times the measured ones, above all on diamond, SiC and nitrides. Where our DFT code holds a lanthanide's 4f shell in the core, it uses pslibrary's PAW files with an added f projector. That projector was set by agreement with VASP, so a repeat in VASP isn't wholly independent. Our DFT code often warns that a k-mesh, which is shifted off Γ, lacks the crystal's symmetry. For 107 bulk crystals with that warning, the HSE06 gaps were within 0.1 eV of VASP's. Its effect on the slabs is untested.", "warnings": ["The 4f electrons of Gd are held in the core, as for a trivalent atom, by pslibrary's PAW files with an added f projector that was set by agreement with VASP.", "Nothing tests how far the two crystals would react in time, or whether this interface could be grown. Other faces, endings or oxygen contents can give very different values."], "caution": "Some of these results are doubtful; see the notes after them.", "substrate": {"formula": "OsAl2", "space_group": "I4/mmm", "lattice_lengths_A": [3.149, 3.149, 8.285], "face": "(001)", "cells_in_the_ending": 1, "outer_planes_before_relaxing": "Al, Os at 1.3 Å, Al at 2.7 Å", "on_the_relaxed_bare_face": "each element's outermost atom lies at a depth of 0.0 Å for Al and 1.4 Å for Os", "hse06_gap_eV": 1.03, "r2scan_rvv10_gap_without_spin_orbit_coupling_eV": 0.5, "spin_orbit_coupling_included": true, "bare_ionisation_energy_eV": 3.95, "bare_electron_affinity_eV": 2.92}, "film": {"formula": "GdSb", "space_group": "Fm-3m", "lattice_lengths_A": [6.228, 6.228, 6.228], "face": "(100)", "cells_in_the_ending": 1, "outer_planes_before_relaxing": "GdSb, GdSb at 3.1 Å", "on_the_relaxed_bare_face": "each element's outermost atom lies at a depth of 0.0 Å for Sb and 0.2 Å for Gd", "note": "The lattice lengths are the unstrained crystal's, and the bare levels the strained film's.", "bare_work_function_eV": 4.09}, "fit": "1 cell of GdSb(100) on 2 of OsAl₂(001), with [01-1] along [1-10], in 19.8 Å² and 44 atoms; the film is strained by +1.1% and +1.1% in the plane and −0.1% along its normal", "values": {"electron_barrier_eV": 0.32, "hole_barrier_eV": 0.72, "work_of_separation_J_per_m2": 1.58, "shortest_distance_across_A": 3.08, "interface_dipole_eV": 0.86}, "standard_errors": {}, "definitions": {"electron_barrier_eV": "The substrate's conduction edge less the Fermi level.", "hole_barrier_eV": "The Fermi level less the substrate's valence edge.", "work_of_separation_J_per_m2": "The energy to part the interface into two relaxed slabs, with the film still strained.", "shortest_distance_across_A": "The shortest distance between an atom of the substrate and one of the film.", "interface_dipole_eV": "How far joining raises the film's levels against the substrate's, from where a common vacuum level puts them."}, "search": ["the learned potential PET-MAD, with D3's dispersion, relaxed 32 placings, and has a work of separation of 1.74 J/m² for this one", "OsAl₂ ends, before relaxing and in one cell of its face, in Al, Os at 1.3 Å, Al at 2.7 Å", "GdSb ends, before relaxing and in one cell of its face, in GdSb, GdSb at 3.1 Å", "the potential has no spin, and was given Y in place of Gd"], "other_endings": [], "bonding": "shortest distance across 3.08 Å (Sb–Al, the film's atom first); contacts within 1.17 times their covalent radii and 0.7 Å of both atoms' shortest: Gd–Al 20.2 per nm² at 3.20 Å, Gd–Os 5.0 per nm² at 3.60 Å", "structure": {"cell_A": [[3.149, 3.149, 0.0], [-3.149, 3.149, 0.0], [0.0, 0.0, 48.0]], "symbols": "Al Os Al Al Os Al Al Os Al Al Os Al Al Os Al Al Os Al Al Os Al Al Os Al Al Os Al Al Os Al Al Os Al Al Os Al Gd Sb Gd Sb Gd Sb Gd Sb", "substrate_atoms": 36, "positions_from_the_learned_potential_A": [[-3.14, 3.15, 6.58], [-1.57, 4.72, 7.9], [-3.15, 3.15, 9.22], [-1.57, 4.72, 10.7], [0.0, 0.0, 12.0], [-1.57, 4.72, 13.34], [0.0, 0.0, 14.81], [1.57, 1.57, 16.15], [0.0, 0.0, 17.48], [1.57, 1.57, 18.95], [0.0, 0.0, 20.29], [1.57, 1.57, 21.63], [0.0, 0.0, 23.09], [1.57, 1.57, 24.43], [3.15, 3.15, 25.74], [1.57, 1.57, 27.23], [3.15, 3.15, 28.65], [1.57, 1.57, 29.9], [0.01, 3.15, 6.58], [-1.57, 1.57, 7.9], [0.0, 3.15, 9.22], [-1.57, 1.58, 10.7], [0.0, 3.15, 12.0], [-1.57, 1.57, 13.34], [0.0, 3.15, 14.81], [-1.57, 1.57, 16.15], [0.0, 3.15, 17.48], [-1.57, 1.57, 18.95], [0.0, 3.15, 20.29], [-1.57, 1.57, 21.63], [0.0, 3.15, 23.09], [-1.57, 1.57, 24.43], [-0.0, 3.15, 25.74], [1.57, 4.72, 27.23], [-0.0, 3.15, 28.42], [1.57, 4.72, 29.9], [-0.01, 3.14, 41.18], [3.14, 3.14, 41.42], [-0.01, 6.29, 38.28], [-0.01, 3.14, 38.21], [-0.01, 3.15, 35.15], [3.14, 3.16, 35.22], [3.15, 3.15, 32.2], [-0.0, 3.15, 31.96]], "relaxed_positions_A": [[-3.14, 3.15, 6.58], [-1.57, 4.72, 7.9], [-3.15, 3.15, 9.22], [-1.57, 4.72, 10.7], [0.0, 0.0, 12.0], [-1.57, 4.72, 13.34], [0.0, 0.0, 14.81], [1.57, 1.57, 16.15], [0.0, 0.0, 17.48], [1.57, 1.57, 18.95], [0.0, 0.0, 20.29], [1.57, 1.57, 21.63], [0.0, 0.0, 23.09], [1.57, 1.57, 24.43], [3.15, 3.15, 25.76], [1.58, 1.57, 27.26], [3.15, 3.15, 28.66], [1.57, 1.57, 29.96], [0.01, 3.15, 6.58], [-1.57, 1.57, 7.9], [0.0, 3.15, 9.22], [-1.57, 1.58, 10.7], [0.0, 3.15, 12.0], [-1.57, 1.57, 13.34], [0.0, 3.15, 14.81], [-1.57, 1.57, 16.15], [0.0, 3.15, 17.48], [-1.57, 1.57, 18.95], [0.0, 3.15, 20.29], [-1.57, 1.57, 21.63], [0.0, 3.15, 23.09], [-1.57, 1.57, 24.43], [-0.0, 3.15, 25.79], [1.58, 4.72, 27.26], [0.0, 3.15, 28.44], [1.57, 4.72, 29.96], [-0.01, 3.15, 41.31], [3.14, 3.15, 41.54], [-0.0, 6.3, 38.41], [-0.01, 3.15, 38.33], [-0.0, 3.15, 35.26], [3.14, 3.15, 35.31], [3.15, 3.15, 32.26], [-0.0, 3.15, 32.09]], "largest_force_eV_per_A": 0.033}, "notes_on_the_results": {"warnings": ["The slab of OsAl₂ carries a field, by which its levels are put 0.16 eV higher at the interface than in its middle. The values are less sure for that.", "Alone, the slab of OsAl₂ has states deep in its gap, as a face that isn't fully reconstructed does. Its bare levels, the dipole and the work may therefore be far from a real surface's, and so may the line-up where the crystals hardly bond.", "GdSb has few states at its Fermi level, which its faces, strain or doping can therefore move, and it's calculated without spin–orbit coupling."]}, "run_times": ["structure search with the learned potential PET-MAD and D3 (44 atoms): 70 s on 16 vCPUs (Intel Xeon).", "r²SCAN+rVV10 potentials and edges of a bulk crystal in our DFT code (3 atoms): 3 s on 16 vCPUs (AMD EPYC).", "HSE06 band edges of a bulk crystal in our DFT code (3 atoms): 5 s on 16 vCPUs (AMD EPYC).", "r²SCAN+rVV10 relaxation of a slab in our DFT code, 2 runs (8 to 44 atoms): 28 to 161 s each on 16 vCPUs (AMD EPYC).", "r²SCAN+rVV10 single point of a slab in our DFT code, 2 runs (8 to 44 atoms): 19 to 447 s each on 16 vCPUs (AMD EPYC).", "r²SCAN+rVV10 relaxation of a slab in our DFT code (36 atoms): 36 s on 16 vCPUs (AMD EPYC).", "r²SCAN+rVV10 single point of a slab in our DFT code (36 atoms): 98 s on 16 vCPUs (AMD EPYC)."]}